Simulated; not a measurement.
{"material": "Pm-3m NiAl(110) on Fm-3m Na₂S(111)", "family": "metals on semiconductors and insulators", "design": {"substrate": "Na2S", "film": "NiAl", "fit": 1}, "method": "One abrupt interface between two stoichiometric slabs in vacuum, at 0 K, with the film strained to the substrate. Indices are on the axes of each space group's standard setting. Each crystal was relaxed beforehand in r²SCAN+rVV10 in VASP. The learned potential PET-MAD ranked its faces and endings, and with D3 chose the arrangement, and but for magnetic metals and some other magnets set the film's thinning and inner displacements and each slab's far face, which DFT holds as they are. r²SCAN+rVV10 in our DFT code (PAW, 480 eV, dipole correction) relaxed up to 6 Å on each side of the interface, and the same atoms of each slab alone, for up to three pairs of endings. The values are those of the pair with the highest work of separation less the cost of its two cuts, which is the potential's less what the bare slabs gain in DFT. Band edges are those of the unstrained bulk crystals in HSE06, plus any spin–orbit shift from r²SCAN in VASP, lined up by the atoms' potentials in each slab's middle, and followed to the interface along any field there.", "check_against_measurements": {"summary": "The barriers were compared with published measurements on 249 pairs, whatever face was measured and with a pair's two barriers related by its measured gap, and were 0.45 eV off for electrons and 0.53 for holes (root mean square), with the largest misses on wide gaps. Their differences between two substrates under one metal beat predicting none, though for electrons only narrowly without the gaps of over 5 eV, but those between two metals on one substrate didn't: they were 0.44 eV off against 0.38, though 70% of those measured at 0.2 eV or more had the right sign. The works were compared with those of 62 pairs, mostly from liquid drops on ceramics or glass and then raised by 28% (the median by which the solid metals' calculated surface energies exceed their liquids' measured surface tensions), and were 0.76 J/m² too high on average, most of all on nitrides, SiC and diamond, and their differences were worse than predicting none (1.04 against 0.54 J/m²). The dipole is unchecked. Where two metals' barriers were calculated to differ by 0.65 eV or more, the measured difference was typically a third of that, so a ranking of metals is the calculation's, and may not hold in real contacts. The 25 electron barriers that were calculated at 0.6 eV or less, with 1.5 eV or more for holes, were 0.5 eV too low on average. About a fifth of the library was added after this comparison: most of its magnets, ordered alloys and semimetals, every crystal of over 24 atoms, and those with Pr, Nd or a noble gas. Eleven electron barriers with those metals, seven of them Cr's, were then 0.77 eV off, or 0.43 without Cr on BN, which was 2.2 eV too low. Three more were stopped unfinished.", "properties": {"electron barrier": {"bar": "missed, with an error in a change of substrate of 0.63 eV, against a bar of 0.40 and 1.31 for predicting no change", "least_change_taken_as_resolved": "0.65 eV"}, "hole barrier": {"bar": "missed, with an error in a change of substrate of 0.80 eV, against a bar of 0.40 and 1.71 for predicting no change", "least_change_taken_as_resolved": "0.8 eV"}}, "failed": {"a barrier's change between two metals on one substrate": "an error of 0.44 eV, against a bar of 0.40 and 0.38 for predicting no change", "work of separation": "an error in a change of 1.04 J/m², against a bar of 0.45 and 0.54 for predicting no change"}}, "known_limit": "Against measurements of liquid metals on crystals with a gap, this method's works of separation did worse than predicting no change. They are those of ideal, clean faces, and can be many times the measured ones, above all on diamond, SiC and nitrides. Our DFT code often warns that a k-mesh, which is shifted off Γ, lacks the crystal's symmetry. For 107 bulk crystals with that warning, the HSE06 gaps were within 0.1 eV of VASP's. Its effect on the slabs is untested.", "warnings": ["Nothing tests how far the two crystals would react in time, or whether this interface could be grown. Other faces, endings or oxygen contents can give very different values."], "substrate": {"formula": "Na2S", "space_group": "Fm-3m", "lattice_lengths_A": [6.476, 6.476, 6.476], "face": "(111)", "cells_in_the_ending": 1, "outer_planes_before_relaxing": "Na, S at 0.9 Å, Na at 1.9 Å", "on_the_relaxed_bare_face": "each element's outermost atom lies at a depth of 0.0 Å for Na and 0.8 Å for S", "hse06_gap_eV": 3.59, "r2scan_rvv10_gap_without_spin_orbit_coupling_eV": 3.07, "spin_orbit_coupling_included": false, "bare_ionisation_energy_eV": 4.68, "bare_electron_affinity_eV": 1.1}, "film": {"formula": "NiAl", "space_group": "Pm-3m", "lattice_lengths_A": [2.857, 2.857, 2.857], "face": "(110)", "cells_in_the_ending": 1, "outer_planes_before_relaxing": "NiAl, NiAl at 2.0 Å", "on_the_relaxed_bare_face": "each element's outermost atom lies at a depth of 0.0 Å for Al and 0.2 Å for Ni", "note": "The lattice lengths are the unstrained crystal's, and the bare levels the strained film's.", "bare_work_function_eV": 4.89}, "fit": "8 cells of NiAl(110) on 5 of Na₂S(111), with [1-10] along [1-21], in 90.8 Å² and 171 atoms; the film is strained by +0.2% and −1.9% in the plane and +0.2% along its normal", "values": {"electron_barrier_eV": 1.8, "hole_barrier_eV": 1.78, "work_of_separation_J_per_m2": 0.55, "shortest_distance_across_A": 2.42, "interface_dipole_eV": 2.0}, "standard_errors": {}, "definitions": {"electron_barrier_eV": "The substrate's conduction edge less the Fermi level.", "hole_barrier_eV": "The Fermi level less the substrate's valence edge.", "work_of_separation_J_per_m2": "The energy to part the interface into two relaxed slabs, with the film still strained.", "shortest_distance_across_A": "The shortest distance between an atom of the substrate and one of the film.", "interface_dipole_eV": "How far joining raises the film's levels against the substrate's, from where a common vacuum level puts them."}, "search": ["the learned potential PET-MAD, with D3's dispersion, relaxed 32 placings, and has a work of separation of 0.58 J/m² for this one", "Na₂S ends, before relaxing and in one cell of its face, in Na, S at 0.9 Å, Na at 1.9 Å", "NiAl ends, before relaxing and in one cell of its face, in NiAl, NiAl at 2.0 Å"], "other_endings": [], "bonding": "shortest distance across 2.42 Å (Al–S, the film's atom first); contacts within 1.17 times their covalent radii and 0.7 Å of both atoms' shortest: Al–S 1.1 per nm² at 2.42 Å, Ni–Na 8.8 per nm² at 2.87–3.38 Å, Al–Na 6.6 per nm² at 3.11–3.35 Å", "structure": {"cell_A": [[0.0, 7.931, 0.0], [-11.448, -3.966, 0.0], [0.0, 0.0, 43.2]], "symbols": "Na S Na Na S Na Na S Na Na S Na Na S Na Na S Na Na S Na Na S Na Na S Na Na S Na Na S Na Na S Na Na S Na Na S Na Na S Na Na S Na Na S Na Na S Na Na S Na Na S Na Na S Na Na S Na Na S Na Na S Na Na S Na Ni Al Ni Al Ni Al Ni Al Ni Al Ni Al Ni Al Ni Al Ni Al Ni Al Ni Al Ni Al Ni Al Ni Al Ni Al Ni Al Ni Al Ni Al Ni Al Ni Al Ni Al Ni Al Ni Al Ni Al Ni Al Ni Al Ni Al Ni Al Ni Al Ni Al Ni Al Ni Al Ni Al Ni Al Ni Al Ni Al Ni Al Ni Al Ni Al Ni Al Ni Al Ni Al Ni Al Ni Al Ni Al Ni Al Ni Al Ni Al", "substrate_atoms": 75, "positions_from_the_learned_potential_A": [[-6.86, 1.32, 6.79], [-9.15, 2.65, 7.64], [-11.44, -3.96, 8.62], [-9.16, 2.64, 10.47], [-11.45, 3.97, 11.4], [-6.87, 1.32, 12.33], [-11.45, 3.97, 14.2], [-6.87, 1.32, 15.14], [-9.16, 2.64, 16.07], [-6.87, 1.32, 17.94], [-9.16, 2.64, 18.86], [-11.45, -3.96, 19.82], [-9.16, 2.65, 21.69], [-9.16, 0.02, 22.6], [-6.86, 1.36, 23.56], [-2.28, 1.32, 6.79], [-4.57, 2.65, 7.64], [-6.86, 3.97, 8.62], [-4.59, 2.64, 10.47], [-6.87, 3.97, 11.4], [-2.29, 1.32, 12.33], [-6.87, 3.97, 14.2], [-2.29, 1.32, 15.14], [-4.58, 2.64, 16.07], [-2.29, 1.32, 17.94], [-4.58, 2.64, 18.85], [-6.87, 3.97, 19.81], [-4.59, 2.65, 21.67], [-4.59, 0.0, 22.58], [-2.31, 1.35, 23.53], [-4.57, 5.29, 6.79], [-6.86, -1.32, 7.64], [-9.15, 0.01, 8.62], [-6.87, -1.33, 10.47], [-9.16, 0.0, 11.4], [-4.58, 5.29, 12.33], [-9.16, 0.0, 14.2], [-4.58, 5.29, 15.14], [-6.87, -1.32, 16.07], [-4.58, 5.29, 17.94], [-6.87, -1.32, 18.86], [-9.16, 0.0, 19.81], [-6.88, -1.31, 21.69], [-6.87, 3.98, 22.58], [-4.57, 5.31, 23.53], [-9.15, -2.64, 6.79], [-11.44, -1.32, 7.64], [-2.28, 3.97, 8.62], [-0.01, 2.64, 10.47], [-2.29, 3.97, 11.4], [-9.16, -2.64, 12.33], [-2.29, 3.97, 14.2], [-9.16, -2.64, 15.14], [-0.0, 2.64, 16.07], [-9.16, -2.64, 17.94], [-11.45, -1.32, 18.86], [-2.29, 3.97, 19.8], [-0.0, 2.65, 21.69], [-0.0, 0.01, 22.59], [-9.16, -2.61, 23.56], [-11.44, 1.32, 6.79], [-2.28, 6.61, 7.64], [-4.57, 0.01, 8.62], [-2.3, 6.61, 10.47], [-4.58, 0.0, 11.4], [0.0, 5.29, 12.33], [-4.58, 0.0, 14.2], [-0.0, 5.29, 15.14], [-2.29, 6.61, 16.07], [-0.0, 5.29, 17.94], [-2.29, 6.61, 18.85], [-4.58, 0.0, 19.8], [-2.29, 6.62, 21.68], [-2.29, 3.97, 22.57], [-0.02, 5.32, 23.54], [-0.67, 7.42, 36.26], [-2.1, 5.43, 36.41], [-0.67, 5.43, 34.28], [-2.1, -0.52, 34.34], [-0.67, 7.41, 32.31], [-2.1, 5.43, 32.3], [-0.66, 5.43, 30.29], [-2.1, -0.52, 30.29], [-0.66, 7.4, 28.29], [-2.1, 5.43, 28.28], [-0.65, 5.42, 26.38], [-2.1, -0.56, 26.2], [-0.67, 3.45, 36.26], [-2.1, 1.47, 36.41], [-0.67, 1.47, 34.28], [-2.1, 3.45, 34.34], [-0.67, 3.45, 32.31], [-2.1, 1.47, 32.3], [-0.67, 1.46, 30.29], [-2.1, 3.45, 30.3], [-0.68, 3.45, 28.3], [-2.09, 1.46, 28.27], [-0.69, 1.46, 26.34], [-2.1, 3.47, 26.09], [-3.53, -0.51, 36.26], [-4.96, 5.43, 36.41], [-3.53, 5.43, 34.28], [-4.96, -0.52, 34.34], [-3.53, -0.52, 32.31], [-4.96, 5.43, 32.3], [-3.53, 5.43, 30.29], [-4.96, -0.52, 30.3], [-3.54, -0.52, 28.3], [-4.97, 5.43, 28.27], [-3.56, 5.42, 26.37], [-4.96, -0.5, 26.09], [-3.53, 3.45, 36.26], [-4.96, 1.47, 36.41], [-3.53, 1.47, 34.28], [-4.96, 3.45, 34.34], [-3.53, 3.45, 32.31], [-4.96, 1.47, 32.3], [-3.53, 1.46, 30.29], [-4.96, 3.45, 30.29], [-3.52, 3.45, 28.3], [-4.95, 1.46, 28.28], [-3.5, 1.46, 26.36], [-4.96, 3.41, 26.2], [-6.39, -0.51, 36.26], [-7.82, -2.5, 36.41], [-6.39, 5.43, 34.28], [-7.82, -0.52, 34.34], [-6.39, -0.52, 32.31], [-7.82, -2.5, 32.3], [-6.39, 5.43, 30.29], [-7.82, -0.52, 30.29], [-6.39, -0.51, 28.3], [-7.8, -2.5, 28.27], [-6.37, 5.43, 26.33], [-7.82, -0.54, 26.17], [-6.39, 3.45, 36.26], [-7.82, 1.47, 36.41], [-6.39, 1.47, 34.28], [-7.82, 3.45, 34.34], [-6.39, 3.45, 32.31], [-7.82, 1.47, 32.3], [-6.39, 1.47, 30.29], [-7.82, 3.45, 30.29], [-6.4, 3.44, 28.29], [-7.84, 1.46, 28.27], [-6.41, 1.45, 26.39], [-7.83, 3.44, 26.15], [-9.25, -0.51, 36.26], [-10.69, -2.5, 36.41], [-9.25, -2.5, 34.28], [-10.69, -0.52, 34.34], [-9.25, -0.52, 32.31], [-10.69, -2.5, 32.3], [-9.25, -2.5, 30.29], [-10.69, -0.52, 30.29], [-9.25, -0.53, 28.29], [-10.7, -2.5, 28.28], [-9.25, -2.52, 26.4], [-10.69, -0.55, 26.18], [-9.25, 3.45, 36.26], [-10.69, 1.47, 36.41], [-9.25, 1.47, 34.28], [-10.69, 3.45, 34.34], [-9.25, 3.45, 32.31], [-10.69, 1.47, 32.3], [-9.25, 1.46, 30.29], [-10.68, 3.45, 30.3], [-9.26, 3.45, 28.31], [-10.67, 1.46, 28.27], [-9.26, 1.46, 26.32], [-10.68, 3.45, 26.13]], "relaxed_positions_A": [[-6.86, 1.32, 6.79], [-9.15, 2.65, 7.64], [-11.44, -3.96, 8.62], [-9.16, 2.64, 10.47], [-11.45, 3.97, 11.4], [-6.87, 1.32, 12.33], [-11.45, 3.97, 14.2], [-6.87, 1.32, 15.14], [-9.16, 2.64, 16.07], [-6.87, 1.32, 17.94], [-9.15, 2.64, 18.84], [-11.44, -3.99, 19.8], [-9.12, 2.62, 21.64], [-9.14, -0.03, 22.55], [-6.89, 1.31, 23.54], [-2.28, 1.32, 6.79], [-4.57, 2.65, 7.64], [-6.86, 3.97, 8.62], [-4.59, 2.64, 10.47], [-6.87, 3.97, 11.4], [-2.29, 1.32, 12.33], [-6.87, 3.97, 14.2], [-2.29, 1.32, 15.14], [-4.58, 2.64, 16.07], [-2.29, 1.32, 17.94], [-4.55, 2.64, 18.92], [-6.86, 3.96, 19.79], [-4.6, 2.58, 21.77], [-4.58, -0.08, 22.59], [-2.27, 1.08, 23.54], [-4.57, 5.29, 6.79], [-6.86, -1.32, 7.64], [-9.15, 0.01, 8.62], [-6.87, -1.33, 10.47], [-9.16, 0.0, 11.4], [-4.58, 5.29, 12.33], [-9.16, 0.0, 14.2], [-4.58, 5.29, 15.14], [-6.87, -1.32, 16.07], [-4.58, 5.29, 17.94], [-6.86, -1.33, 18.85], [-9.16, -0.01, 19.79], [-6.88, -1.35, 21.65], [-6.86, 3.93, 22.56], [-4.72, 5.32, 23.61], [-9.15, -2.64, 6.79], [-11.44, -1.32, 7.64], [-2.28, 3.97, 8.62], [-0.01, 2.64, 10.47], [-2.29, 3.97, 11.4], [-9.16, -2.64, 12.33], [-2.29, 3.97, 14.2], [-9.16, -2.64, 15.14], [0.0, 2.64, 16.07], [-9.16, -2.64, 17.94], [-11.47, -1.33, 18.91], [-2.28, 3.93, 19.79], [0.05, 2.58, 21.75], [0.03, -0.06, 22.55], [-9.13, -2.65, 23.54], [-11.44, 1.32, 6.79], [-2.28, 6.61, 7.64], [-4.57, 0.01, 8.62], [-2.3, 6.61, 10.47], [-4.58, 0.0, 11.4], [0.0, 5.29, 12.33], [-4.58, 0.0, 14.2], [0.0, 5.29, 15.14], [-2.29, 6.61, 16.07], [0.0, 5.29, 17.94], [-2.29, 6.56, 18.92], [-4.58, -0.03, 19.82], [-2.27, 6.53, 21.74], [-2.25, 3.84, 23.06], [0.2, 5.35, 23.59], [-0.68, 7.45, 36.28], [-2.11, 5.47, 36.44], [-0.68, 5.47, 34.3], [-2.11, -0.48, 34.36], [-0.68, 7.45, 32.33], [-2.11, 5.47, 32.32], [-0.68, 5.47, 30.28], [-2.11, -0.48, 30.31], [-0.68, 7.45, 28.29], [-2.12, 5.47, 28.28], [-0.7, 5.44, 26.38], [-2.11, -0.5, 26.21], [-0.68, 3.49, 36.28], [-2.11, 1.51, 36.44], [-0.68, 1.5, 34.3], [-2.11, 3.49, 34.36], [-0.68, 3.49, 32.33], [-2.11, 1.5, 32.32], [-0.68, 1.5, 30.28], [-2.11, 3.49, 30.31], [-0.71, 3.5, 28.29], [-2.11, 1.51, 28.29], [-0.78, 1.56, 26.34], [-2.14, 3.6, 25.46], [-3.54, -0.48, 36.28], [-4.98, 5.47, 36.44], [-3.55, 5.47, 34.3], [-4.98, -0.48, 34.36], [-3.54, -0.48, 32.33], [-4.98, 5.47, 32.32], [-3.54, 5.47, 30.28], [-4.98, -0.48, 30.31], [-3.55, -0.47, 28.29], [-4.97, 5.47, 28.28], [-3.55, 5.46, 26.37], [-4.94, -0.43, 26.09], [-3.54, 3.49, 36.28], [-4.98, 1.51, 36.44], [-3.55, 1.5, 34.3], [-4.98, 3.49, 34.36], [-3.54, 3.49, 32.33], [-4.98, 1.5, 32.32], [-3.55, 1.5, 30.28], [-4.97, 3.49, 30.3], [-3.51, 3.5, 28.29], [-4.95, 1.51, 28.26], [-3.45, 1.56, 26.35], [-4.97, 3.46, 26.21], [-6.41, -0.48, 36.28], [-7.84, -2.46, 36.44], [-6.41, 5.47, 34.3], [-7.84, -0.48, 34.36], [-6.41, -0.48, 32.33], [-7.84, -2.46, 32.32], [-6.41, 5.47, 30.28], [-7.83, -0.48, 30.3], [-6.39, -0.46, 28.28], [-7.82, -2.46, 28.27], [-6.37, 5.49, 26.36], [-7.85, -0.48, 26.17], [-6.41, 3.49, 36.28], [-7.84, 1.51, 36.44], [-6.41, 1.5, 34.3], [-7.84, 3.49, 34.36], [-6.41, 3.49, 32.33], [-7.84, 1.5, 32.32], [-6.4, 1.51, 30.27], [-7.84, 3.49, 30.3], [-6.41, 3.48, 28.29], [-7.86, 1.51, 28.27], [-6.42, 1.5, 26.4], [-7.83, 3.5, 26.14], [-9.27, -0.48, 36.28], [-10.7, -2.46, 36.44], [-9.27, -2.46, 34.3], [-10.7, -0.48, 34.36], [-9.27, -0.48, 32.33], [-10.7, -2.46, 32.32], [-9.27, -2.46, 30.27], [-10.71, -0.48, 30.3], [-9.27, -0.48, 28.29], [-10.73, -2.45, 28.26], [-9.27, -2.47, 26.4], [-10.71, -0.49, 26.18], [-9.27, 3.49, 36.28], [-10.7, 1.51, 36.44], [-9.27, 1.5, 34.3], [-10.7, 3.49, 34.36], [-9.27, 3.49, 32.33], [-10.7, 1.5, 32.32], [-9.27, 1.5, 30.28], [-10.7, 3.49, 30.3], [-9.29, 3.5, 28.28], [-10.7, 1.51, 28.27], [-9.29, 1.52, 26.35], [-10.74, 3.52, 26.13]], "largest_force_eV_per_A": 0.029}, "run_times": ["structure search with the learned potential PET-MAD and D3 (171 atoms): 231 s on 16 vCPUs (AMD EPYC).", "r²SCAN+rVV10 potentials and edges of a bulk crystal in our DFT code (3 atoms): 4 s on 16 vCPUs (AMD EPYC).", "HSE06 band edges of a bulk crystal in our DFT code (3 atoms): 6 s on 16 vCPUs (AMD EPYC).", "r²SCAN+rVV10 relaxation of a slab in our DFT code, 3 runs (75 to 171 atoms): 22 to 580 s each on 16 vCPUs (AMD EPYC).", "r²SCAN+rVV10 single point of a slab in our DFT code, 3 runs (75 to 171 atoms): 52 to 688 s each on 16 vCPUs (AMD EPYC, Intel Xeon)."]}